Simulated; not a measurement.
{"series": "Adsorption of C2H6 on H-ended (100) faces", "what_changes": "the semiconductor", "about": "These values are gathered from the members' own records, and the series may have further members that aren't given here. A pair of members is compared in the methods that have both. The methods disagree on it if two put it in opposite orders, each by more than any stated margin, and it's otherwise too close to tell if one is within that margin. Signs are counted likewise. A percentage is null where the mean size is within the margin. Agreement between methods doesn't show that they're right.", "quantities": [{"quantity": "adsorption energy, in eV", "methods_and_checks": ["Plane-wave PAW DFT, with one adsorbate in a periodic slab's cell. A learned potential proposed the poses, r²SCAN+rVV10 relaxed the best, and the other functionals took its lowest structure, which they relaxed again on metals and left as it was elsewhere, so another form may be lower in them. Each value is for the lowest structure found in which the adsorbate stays whole, counted from the clean slab and the free adsorbate, and is negative for binding. A member that reacted in every start, or in effect in its lowest structure, is missing. Reactions weren't searched for and no barrier was calculated, so a member with no remark on a lower product may be only metastable too. Members can also differ in their cell, as each one's coverage shows, and unlike surfaces in their slab's thickness and in how fully they're ended."], "members": [{"member": "Si(100)-(2×1), with one H on each dimer atom", "note": "0.8 per nm²; no bond to the surface; its class is unchecked against measurements", "r²SCAN+rVV10": -0.18, "rev-vdW-DF2": -0.18, "RPBE-D3": -0.19, "HSE06-D3": -0.23, "ωB97M-V": -0.23}, {"member": "Si₀.₅Ge₀.₅(100)-(2×1), with one H on each dimer atom", "note": "0.8 per nm²; no bond to the surface; its class is unchecked against measurements", "r²SCAN+rVV10": -0.2, "rev-vdW-DF2": -0.19, "RPBE-D3": -0.2, "HSE06-D3": -0.25, "ωB97M-V": -0.25}, {"member": "Ge(100)-(2×1), with one H on each dimer atom", "note": "0.8 per nm²; no bond to the surface; its class is unchecked against measurements", "r²SCAN+rVV10": -0.19, "rev-vdW-DF2": -0.17, "RPBE-D3": -0.19, "HSE06-D3": -0.25, "ωB97M-V": -0.25}], "agreement": {"margin": 0.05, "all methods": {"on_each_member's_sign": {"agree": 3, "disagree": 0}, "on_each_pair's_order": {"agree": 0, "disagree": 0, "too_close_to_tell": 3}}, "rev-vdW-DF2 against r²SCAN+rVV10": {"on_each_member's_sign": {"agree": 3, "disagree": 0}, "on_each_pair's_order": {"agree": 0, "disagree": 0, "too_close_to_tell": 3}, "mean_difference": 0.01, "mean_absolute_difference_as_percent_of_the_mean_size": 5.3, "mean_absolute_difference_in_changes_between_members_as_percent_of_their_mean_size": null}, "RPBE-D3 against r²SCAN+rVV10": {"on_each_member's_sign": {"agree": 3, "disagree": 0}, "on_each_pair's_order": {"agree": 0, "disagree": 0, "too_close_to_tell": 3}, "mean_difference": -0.00333, "mean_absolute_difference_as_percent_of_the_mean_size": 1.8, "mean_absolute_difference_in_changes_between_members_as_percent_of_their_mean_size": null}, "HSE06-D3 against r²SCAN+rVV10": {"on_each_member's_sign": {"agree": 3, "disagree": 0}, "on_each_pair's_order": {"agree": 0, "disagree": 0, "too_close_to_tell": 3}, "mean_difference": -0.0533, "mean_absolute_difference_as_percent_of_the_mean_size": 28.1, "mean_absolute_difference_in_changes_between_members_as_percent_of_their_mean_size": null}, "ωB97M-V against r²SCAN+rVV10": {"on_each_member's_sign": {"agree": 3, "disagree": 0}, "on_each_pair's_order": {"agree": 0, "disagree": 0, "too_close_to_tell": 3}, "mean_difference": -0.0533, "mean_absolute_difference_as_percent_of_the_mean_size": 28.1, "mean_absolute_difference_in_changes_between_members_as_percent_of_their_mean_size": null}}}]}